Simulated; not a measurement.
{"series": "The size of Ta on a site of Al in crystals with a gap, at the charge +1", "what_changes": "the host", "about": "These values are gathered from the members' own records, and the series may have further members that aren't given here. A pair of members is compared in the methods that have both. The methods disagree on it if two put it in opposite orders, each by more than any stated margin, and it's otherwise too close to tell if one is within that margin. Signs are counted likewise. A percentage is null where the mean size is within the margin. Agreement between methods doesn't show that they're right.", "quantities": [{"quantity": "the relaxation volume with the Fermi level tied to the conduction band's edge, in Å³", "methods_and_checks": ["Plane-wave PAW DFT, from supercells' stresses, with each method on its own lattice. Against measurements, and as a share of their mean size, HSE06 missed the volumes of 12 dopants in Si, Ge, GaAs and diamond by 20% on average, the pressure shifts of 16 levels in Si, Ge, GaAs and InP by 19%, and the traceless dipoles of 6 defects in Si and diamond by 26%, with every clear sign right. Most of those levels' shifts are largely the band's own. No other host was checked, and so no oxide or nitride."], "members": [{"member": "wurtzite AlN", "HSE06": 13.3, "DD-r²SCAN": 13.4, "r²SCAN": 13.2}, {"member": "α-Al2O3", "HSE06": 17.8, "DD-r²SCAN": 17.6, "r²SCAN": 17.6}], "agreement": {"margin": 0.7, "all methods": {"on_each_member's_sign": {"agree": 2, "disagree": 0}, "on_each_pair's_order": {"agree": 1, "disagree": 0}}, "DD-r²SCAN against HSE06": {"on_each_member's_sign": {"agree": 2, "disagree": 0}, "on_each_pair's_order": {"agree": 1, "disagree": 0}, "mean_difference": -0.05, "mean_absolute_difference_as_percent_of_the_mean_size": 1.0, "mean_absolute_difference_in_changes_between_members_as_percent_of_their_mean_size": 6.7}, "r²SCAN against HSE06": {"on_each_member's_sign": {"agree": 2, "disagree": 0}, "on_each_pair's_order": {"agree": 1, "disagree": 0}, "mean_difference": -0.15, "mean_absolute_difference_as_percent_of_the_mean_size": 1.0, "mean_absolute_difference_in_changes_between_members_as_percent_of_their_mean_size": 2.2}}}]}